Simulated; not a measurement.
{"material": "Pm-3m RuAl(110) on Pnma LaScO₃(001)", "family": "metals on semiconductors and insulators", "design": {"substrate": "LaScO3", "film": "RuAl", "fit": 1}, "method": "One abrupt interface between two stoichiometric slabs in vacuum, at 0 K, with the film strained to the substrate. Indices are on the axes of each space group's standard setting. Each crystal was relaxed beforehand in r²SCAN+rVV10 in VASP. The learned potential PET-MAD ranked its faces and endings, and with D3 chose the arrangement, and but for magnetic metals and some other magnets set the film's thinning and inner displacements and each slab's far face, which DFT holds as they are. r²SCAN+rVV10 in our DFT code (PAW, 480 eV, dipole correction) relaxed up to 6 Å on each side of the interface, and the same atoms of each slab alone, for up to three pairs of endings. The values are those of the pair with the highest work of separation less the cost of its two cuts, which is the potential's less what the bare slabs gain in DFT. Band edges are those of the unstrained bulk crystals in HSE06, plus any spin–orbit shift from r²SCAN in VASP, lined up by the atoms' potentials in each slab's middle, and followed to the interface along any field there.", "check_against_measurements": {"summary": "The barriers were compared with published measurements on 249 pairs, whatever face was measured and with a pair's two barriers related by its measured gap, and were 0.45 eV off for electrons and 0.53 for holes (root mean square), with the largest misses on wide gaps. Their differences between two substrates under one metal beat predicting none, though for electrons only narrowly without the gaps of over 5 eV, but those between two metals on one substrate didn't: they were 0.44 eV off against 0.38, though 70% of those measured at 0.2 eV or more had the right sign. The works were compared with those of 62 pairs, mostly from liquid drops on ceramics or glass and then raised by 28% (the median by which the solid metals' calculated surface energies exceed their liquids' measured surface tensions), and were 0.76 J/m² too high on average, most of all on nitrides, SiC and diamond, and their differences were worse than predicting none (1.04 against 0.54 J/m²). The dipole is unchecked. Where two metals' barriers were calculated to differ by 0.65 eV or more, the measured difference was typically a third of that, so a ranking of metals is the calculation's, and may not hold in real contacts. The 25 electron barriers that were calculated at 0.6 eV or less, with 1.5 eV or more for holes, were 0.5 eV too low on average. About a fifth of the library was added after this comparison: most of its magnets, ordered alloys and semimetals, every crystal of over 24 atoms, and those with Pr, Nd or a noble gas. Eleven electron barriers with those metals, seven of them Cr's, were then 0.77 eV off, or 0.43 without Cr on BN, which was 2.2 eV too low. Three more were stopped unfinished.", "properties": {"electron barrier": {"bar": "missed, with an error in a change of substrate of 0.63 eV, against a bar of 0.40 and 1.31 for predicting no change", "least_change_taken_as_resolved": "0.65 eV"}, "hole barrier": {"bar": "missed, with an error in a change of substrate of 0.80 eV, against a bar of 0.40 and 1.71 for predicting no change", "least_change_taken_as_resolved": "0.8 eV"}}, "failed": {"a barrier's change between two metals on one substrate": "an error of 0.44 eV, against a bar of 0.40 and 0.38 for predicting no change", "work of separation": "an error in a change of 1.04 J/m², against a bar of 0.45 and 0.54 for predicting no change"}}, "known_limit": "Against measurements of liquid metals on crystals with a gap, this method's works of separation did worse than predicting no change. They are those of ideal, clean faces, and can be many times the measured ones, above all on diamond, SiC and nitrides.", "warnings": ["Nothing tests how far the two crystals would react in time, or whether this interface could be grown. Other faces, endings or oxygen contents can give very different values."], "caution": "Some of these results are doubtful; see the notes after them.", "substrate": {"formula": "LaScO3", "space_group": "Pnma", "lattice_lengths_A": [5.786, 8.083, 5.672], "face": "(001)", "cells_in_the_ending": 1, "outer_planes_before_relaxing": "O, O at 0.5 Å, O at 1.1 Å, La₂Sc₂ at 1.7 Å (the cut goes through a plane of O₂, and leaves it partly filled, with O)", "on_the_relaxed_bare_face": "each element's outermost atom lies at a depth of 0.0 Å for O, 0.9 Å for La and 0.9 Å for Sc", "hse06_gap_eV": 5.84, "r2scan_rvv10_gap_without_spin_orbit_coupling_eV": 4.51, "spin_orbit_coupling_included": true, "bare_ionisation_energy_eV": 7.02, "bare_electron_affinity_eV": 1.18}, "film": {"formula": "RuAl", "space_group": "Pm-3m", "lattice_lengths_A": [2.979, 2.979, 2.979], "face": "(110)", "cells_in_the_ending": 1, "outer_planes_before_relaxing": "RuAl, RuAl at 2.1 Å", "on_the_relaxed_bare_face": "each element's outermost atom lies at a depth of 0.0 Å for Ru and 0.0 Å for Al", "note": "The lattice lengths are the unstrained crystal's, and the bare levels the strained film's.", "bare_work_function_eV": 4.88}, "fit": "4 cells of RuAl(110) on 1 of LaScO₃(001), with [001] along [100], in 46.8 Å² and 118 atoms; the film is strained by −2.9% and −4.1% in the plane and +2.5% along its normal", "values": {"electron_barrier_eV": 1.92, "hole_barrier_eV": 3.92, "work_of_separation_J_per_m2": 1.59, "shortest_distance_across_A": 1.9, "interface_dipole_eV": 1.78}, "standard_errors": {"work_of_separation_J_per_m2": 0.06, "electron_barrier_eV": 0.13, "hole_barrier_eV": 0.13, "interface_dipole_eV": 0.34, "shortest_distance_across_A": 0.07}, "definitions": {"electron_barrier_eV": "The substrate's conduction edge less the Fermi level.", "hole_barrier_eV": "The Fermi level less the substrate's valence edge.", "work_of_separation_J_per_m2": "The energy to part the interface into two relaxed slabs, with the film still strained.", "shortest_distance_across_A": "The shortest distance between an atom of the substrate and one of the film.", "interface_dipole_eV": "How far joining raises the film's levels against the substrate's, from where a common vacuum level puts them.", "standard_errors": "Rough allowances for tied endings, a field in a slab, charge in r²SCAN's bands or a semimetal's gap on the k-mesh. They aren't statistical, and leave out the method's own error."}, "search": ["the learned potential PET-MAD, with D3's dispersion, relaxed 32 placings of 2 pairs of endings, and has a work of separation of 1.87 J/m² for this one", "LaScO₃ ends, before relaxing and in one cell of its face, in O, O at 0.5 Å, O at 1.1 Å, La₂Sc₂ at 1.7 Å (the cut goes through a plane of O₂, and leaves it partly filled, with O)", "RuAl ends, before relaxing and in one cell of its face, in RuAl, RuAl at 2.1 Å"], "other_endings": ["in the same DFT with LaScO₃ ending in O₂, O at 0.6 Å, La₂Sc₂ at 1.2 Å, O at 1.7 Å, which ranks 0.03 J/m² behind: electron barrier 1.65 eV, hole barrier 4.18 eV, dipole +2.46 eV and work of separation 1.47 J/m², with a bare ionisation energy of 6.61 eV for LaScO₃ and Al–O nearest across (its joined cell's furthest atom, of O, moved 0.68 Å)", "another pair of endings ties with the first, in this ranking or in the potential's alone, so its values could have come first"], "bonding": "shortest distance across 1.90 Å (Al–O, the film's atom first); contacts within 1.17 times their covalent radii and 0.7 Å of both atoms' shortest: Al–O 6.4 per nm² at 1.90–2.06 Å, Ru–O 6.4 per nm² at 2.25–2.42 Å, Al–Sc 2.1 per nm² at 2.99 Å, Ru–La 4.3 per nm² at 2.99–3.03 Å", "structure": {"cell_A": [[5.786, 0.0, 0.0], [0.0, 8.083, 0.0], [0.0, 0.0, 44.8]], "symbols": "O O O La Sc Sc La O O O O O O La Sc Sc La O O O O O O La Sc Sc La O O O O O O La Sc Sc La O O O O O O La Sc Sc La O O O O O O La Sc Sc La O O O O O O La Sc Sc La O O O Ru Al Ru Al Ru Al Ru Al Ru Al Ru Al Ru Al Ru Al Ru Al Ru Al Ru Al Ru Al Ru Al Ru Al Ru Al Ru Al Ru Al Ru Al Ru Al Ru Al Ru Al Ru Al Ru Al Ru Al", "substrate_atoms": 70, "positions_from_the_learned_potential_A": [[3.64, 0.08, 6.7], [1.98, 3.94, 6.77], [0.25, 6.12, 7.21], [3.04, 2.16, 7.66], [5.45, 8.0, 7.66], [0.19, 4.12, 7.68], [2.69, 6.16, 7.61], [5.59, 2.03, 7.94], [4.07, 4.42, 8.73], [4.28, 7.49, 9.14], [1.11, 4.31, 9.44], [1.32, 7.73, 9.18], [2.73, 2.02, 9.97], [5.61, 6.05, 10.44], [2.9, 8.07, 10.53], [2.93, 4.05, 10.51], [0.25, 2.03, 10.52], [3.05, 6.04, 11.09], [4.63, 3.62, 11.64], [4.59, 0.5, 11.72], [1.71, 3.61, 12.18], [1.71, 0.43, 12.18], [0.19, 6.06, 12.77], [3.15, 2.02, 13.27], [0.0, 0.0, 13.34], [0.0, 4.04, 13.34], [2.64, 6.06, 13.4], [5.6, 2.02, 13.9], [4.07, 4.47, 14.49], [4.07, 7.66, 14.49], [1.18, 4.47, 15.01], [1.18, 7.66, 15.01], [2.71, 2.02, 15.61], [5.53, 6.06, 16.11], [2.89, 0.0, 16.17], [2.89, 4.04, 16.17], [0.25, 2.02, 16.23], [3.08, 6.06, 16.74], [4.61, 3.61, 17.33], [4.61, 0.43, 17.33], [1.71, 3.61, 17.85], [1.71, 0.43, 17.85], [0.19, 6.06, 18.44], [3.15, 2.02, 18.95], [0.0, 0.0, 19.01], [0.0, 4.04, 19.01], [2.64, 6.06, 19.07], [5.6, 2.02, 19.57], [4.07, 4.47, 20.16], [4.07, 7.66, 20.16], [1.16, 4.41, 20.72], [1.18, 7.64, 20.66], [2.73, 2.03, 21.31], [5.53, 6.04, 21.77], [2.86, 0.01, 21.81], [2.89, 4.04, 21.82], [0.19, 2.03, 21.89], [3.06, 6.06, 22.28], [4.67, 3.72, 22.96], [4.45, 0.3, 23.18], [1.77, 3.74, 23.62], [1.54, 0.53, 23.35], [0.26, 6.09, 24.11], [3.08, 2.02, 24.63], [0.09, 0.03, 24.67], [5.77, 4.06, 24.7], [2.75, 6.03, 24.6], [5.44, 2.01, 25.09], [3.99, 4.39, 25.65], [1.92, 7.95, 26.0], [4.93, 3.8, 38.1], [0.59, 5.82, 38.07], [4.92, 5.82, 35.94], [0.58, 3.8, 35.96], [4.92, 3.8, 33.82], [0.58, 5.82, 33.8], [4.92, 5.82, 31.66], [0.59, 3.8, 31.66], [4.9, 3.78, 29.52], [0.56, 5.82, 29.53], [4.86, 5.85, 27.29], [0.61, 3.81, 27.58], [4.93, 7.84, 38.1], [0.59, 1.78, 38.07], [4.92, 1.78, 35.94], [0.58, 7.84, 35.96], [4.92, 7.84, 33.82], [0.58, 1.78, 33.8], [4.92, 1.78, 31.66], [0.58, 7.84, 31.66], [4.92, 7.84, 29.52], [0.57, 1.77, 29.51], [5.02, 1.75, 27.19], [0.57, 7.81, 27.51], [2.03, 3.8, 38.1], [3.48, 5.82, 38.07], [2.03, 5.82, 35.94], [3.48, 3.8, 35.96], [2.03, 3.8, 33.82], [3.48, 5.82, 33.8], [2.03, 5.82, 31.66], [3.48, 3.8, 31.68], [2.05, 3.8, 29.54], [3.49, 5.82, 29.5], [1.97, 5.81, 27.44], [3.49, 3.78, 27.36], [2.03, 7.84, 38.1], [3.48, 1.78, 38.07], [2.03, 1.78, 35.94], [3.48, 7.84, 35.96], [2.03, 7.84, 33.82], [3.48, 1.78, 33.8], [2.03, 1.78, 31.66], [3.48, 7.84, 31.67], [2.05, 7.84, 29.52], [3.49, 1.77, 29.47], [2.03, 1.82, 27.4], [3.47, 7.87, 27.36]], "relaxed_positions_A": [[3.64, 0.08, 6.7], [1.98, 3.94, 6.77], [0.25, 6.12, 7.21], [3.04, 2.16, 7.66], [5.45, 8.0, 7.66], [0.19, 4.12, 7.68], [2.69, 6.16, 7.61], [5.59, 2.03, 7.94], [4.07, 4.42, 8.73], [4.28, 7.49, 9.14], [1.11, 4.31, 9.44], [1.32, 7.73, 9.18], [2.73, 2.02, 9.97], [5.61, 6.05, 10.44], [2.9, 8.07, 10.53], [2.93, 4.05, 10.51], [0.25, 2.03, 10.52], [3.05, 6.04, 11.09], [4.63, 3.62, 11.64], [4.59, 0.5, 11.72], [1.71, 3.61, 12.18], [1.71, 0.43, 12.18], [0.19, 6.06, 12.77], [3.15, 2.02, 13.27], [0.0, 0.0, 13.34], [0.0, 4.04, 13.34], [2.64, 6.06, 13.4], [5.6, 2.02, 13.9], [4.07, 4.47, 14.49], [4.07, 7.66, 14.49], [1.18, 4.47, 15.01], [1.18, 7.66, 15.01], [2.71, 2.02, 15.61], [5.53, 6.06, 16.11], [2.89, 0.0, 16.17], [2.89, 4.04, 16.17], [0.25, 2.02, 16.23], [3.08, 6.06, 16.74], [4.61, 3.61, 17.33], [4.61, 0.43, 17.33], [1.71, 3.61, 17.85], [1.71, 0.43, 17.85], [0.19, 6.06, 18.44], [3.15, 2.02, 18.95], [0.0, 0.0, 19.01], [0.0, 4.04, 19.01], [2.64, 6.06, 19.07], [5.6, 2.02, 19.57], [4.07, 4.47, 20.16], [4.07, 7.66, 20.16], [1.17, 4.41, 20.7], [1.18, 7.66, 20.65], [2.75, 2.03, 21.3], [5.54, 6.05, 21.79], [2.87, 0.0, 21.81], [2.89, 4.03, 21.82], [0.21, 2.02, 21.92], [3.03, 6.06, 22.29], [4.68, 3.74, 22.94], [4.48, 0.27, 23.17], [1.76, 3.7, 23.59], [1.57, 0.51, 23.36], [0.25, 6.08, 24.11], [3.09, 2.01, 24.64], [0.12, 0.02, 24.68], [5.78, 4.04, 24.69], [2.75, 6.02, 24.63], [5.45, 2.01, 25.05], [4.02, 4.38, 25.66], [1.91, 7.94, 26.05], [4.91, 3.8, 38.18], [0.57, 5.83, 38.14], [4.91, 5.83, 36.02], [0.57, 3.81, 36.04], [4.91, 3.81, 33.89], [0.57, 5.83, 33.88], [4.91, 5.81, 31.73], [0.58, 3.81, 31.72], [4.89, 3.79, 29.57], [0.54, 5.82, 29.6], [4.84, 5.88, 27.32], [0.56, 3.81, 27.61], [4.91, 7.85, 38.18], [0.57, 1.78, 38.14], [4.91, 1.78, 36.02], [0.57, 7.85, 36.04], [4.91, 7.85, 33.89], [0.57, 1.79, 33.88], [4.91, 1.8, 31.72], [0.55, 7.85, 31.72], [4.9, 7.85, 29.57], [0.56, 1.78, 29.58], [5.0, 1.72, 27.23], [0.58, 7.81, 27.56], [2.02, 3.8, 38.18], [3.47, 5.83, 38.14], [2.02, 5.83, 36.02], [3.46, 3.81, 36.04], [2.02, 3.81, 33.89], [3.46, 5.83, 33.88], [2.01, 5.84, 31.73], [3.45, 3.81, 31.73], [2.04, 3.81, 29.58], [3.48, 5.83, 29.56], [1.95, 5.79, 27.5], [3.5, 3.78, 27.39], [2.02, 7.85, 38.18], [3.47, 1.78, 38.14], [2.02, 1.78, 36.02], [3.46, 7.85, 36.04], [2.02, 7.85, 33.89], [3.46, 1.79, 33.88], [2.02, 1.77, 31.72], [3.49, 7.85, 31.73], [2.03, 7.85, 29.58], [3.48, 1.78, 29.53], [2.0, 1.83, 27.46], [3.44, 7.88, 27.43]], "largest_force_eV_per_A": 0.037}, "notes_on_the_results": {"warnings": ["LaScO₃'s bare levels, and so the dipole, are those of its partly filled plane, and may be far from a real surface's. So may the line-up, where the crystals hardly bond.", "Alone, the slab of LaScO₃ has rearranged, moving an atom of O by 1.3 Å, much as in the joined cell. Its bare levels are that slab's, and the work is measured against it."]}, "run_times": ["structure search with the learned potential PET-MAD and D3 (118 atoms): 151 s on 16 vCPUs (Intel Xeon).", "r²SCAN+rVV10 potentials and edges of a bulk crystal in our DFT code (20 atoms): 11 s on 16 vCPUs (AMD EPYC).", "HSE06 band edges of a bulk crystal in our DFT code (20 atoms): 10 s on 60 vCPUs (AMD EPYC).", "r²SCAN+rVV10 relaxation of a slab in our DFT code, 5 runs (48 to 118 atoms): 38 to 537 s each on 16 vCPUs (Intel Xeon).", "r²SCAN+rVV10 single point of a slab in our DFT code, 5 runs (48 to 118 atoms): 40 to 477 s each on 16 vCPUs (Intel Xeon)."]}